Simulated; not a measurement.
{"series": "Adsorption of water and the alcohols, ROH, on hydroxylated anatase TiO₂(001), with 4.7 terminal OH per nm², beyond DFT", "what_changes": "the group R", "about": "These values are gathered from the members' own records, and the series may have further members that aren't given here. A pair of members is compared in the methods that have both. The methods disagree on it if two put it in opposite orders, each by more than any stated margin, and it's otherwise too close to tell if one is within that margin. Signs are counted likewise. A percentage is null where the mean size is within the margin. Agreement between methods doesn't show that they're right.", "quantities": [{"quantity": "adsorption energy, in eV", "methods_and_checks": ["Plane-wave PAW DFT, with one adsorbate in a periodic slab's cell. A learned potential proposed the poses, r²SCAN+rVV10 relaxed the best, and the other functionals took its lowest structure, which they relaxed again on metals and left as it was elsewhere, so another form may be lower in them. Each value is for the lowest structure found in which the adsorbate stays whole, counted from the clean slab and the free adsorbate, and is negative for binding. A member that reacted in every start, or in effect in its lowest structure, is missing. Reactions weren't searched for and no barrier was calculated, so a member with no remark on a lower product may be only metastable too. Members can also differ in their cell, as each one's coverage shows, and unlike surfaces in their slab's thickness and in how fully they're ended. The methods beyond DFT are single points on r²SCAN+rVV10's structures. The RPA takes the whole slab and PBEsol's orbitals, and rSE adds renormalised single excitations. A CCSD(T)-corrected value is RPA+rSE's on the slab, or failing that r²SCAN+rVV10's, plus CCSD(T)'s difference from it on a capped cluster."], "members": [{"member": "H2O", "note": "0.8 per nm²; hydrogen-bonded; in r²SCAN+rVV10 its class is unchecked against measurements; in RPA+rSE its class is unchecked against measurements", "RPA+rSE": -0.67, "RPA": -0.54, "r²SCAN+rVV10": -0.71, "rev-vdW-DF2": -0.67, "RPBE-D3": -0.61, "HSE06-D3": -0.69, "ωB97M-V": -0.6}, {"member": "MeOH", "note": "0.8 per nm²; hydrogen-bonded; in r²SCAN+rVV10 its class is unchecked against measurements; in RPA+rSE its class is unchecked against measurements", "RPA+rSE": -0.85, "RPA": -0.68, "r²SCAN+rVV10": -0.85, "rev-vdW-DF2": -0.82, "RPBE-D3": -0.76, "HSE06-D3": -0.84, "ωB97M-V": -0.74}, {"member": "EtOH", "note": "0.8 per nm²; O bonded to the surface's Ti at 2.16 Å; in r²SCAN+rVV10 its class is unchecked against measurements; in RPA+rSE its class is unchecked against measurements", "RPA+rSE": -0.89, "RPA": -0.74, "r²SCAN+rVV10": -0.87, "rev-vdW-DF2": -0.69, "RPBE-D3": -0.62, "HSE06-D3": -0.84, "ωB97M-V": -0.88}], "agreement": {"margin": 0.05, "all methods": {"on_each_member's_sign": {"agree": 3, "disagree": 0}, "on_each_pair's_order": {"agree": 1, "disagree": 1, "too_close_to_tell": 1}}, "RPA against RPA+rSE": {"on_each_member's_sign": {"agree": 3, "disagree": 0}, "on_each_pair's_order": {"agree": 2, "disagree": 0, "too_close_to_tell": 1}, "mean_difference": 0.15, "mean_absolute_difference_as_percent_of_the_mean_size": 18.7, "mean_absolute_difference_in_changes_between_members_as_percent_of_their_mean_size": 18.2}, "r²SCAN+rVV10 against RPA+rSE": {"on_each_member's_sign": {"agree": 3, "disagree": 0}, "on_each_pair's_order": {"agree": 2, "disagree": 0, "too_close_to_tell": 1}, "mean_difference": -0.00667, "mean_absolute_difference_as_percent_of_the_mean_size": 2.5, "mean_absolute_difference_in_changes_between_members_as_percent_of_their_mean_size": 27.3}, "rev-vdW-DF2 against RPA+rSE": {"on_each_member's_sign": {"agree": 3, "disagree": 0}, "on_each_pair's_order": {"agree": 1, "disagree": 0, "too_close_to_tell": 2}, "mean_difference": 0.0767, "mean_absolute_difference_as_percent_of_the_mean_size": 9.5, "mean_absolute_difference_in_changes_between_members_as_percent_of_their_mean_size": 90.9}, "RPBE-D3 against RPA+rSE": {"on_each_member's_sign": {"agree": 3, "disagree": 0}, "on_each_pair's_order": {"agree": 1, "disagree": 0, "too_close_to_tell": 2}, "mean_difference": 0.14, "mean_absolute_difference_as_percent_of_the_mean_size": 17.4, "mean_absolute_difference_in_changes_between_members_as_percent_of_their_mean_size": 95.5}, "HSE06-D3 against RPA+rSE": {"on_each_member's_sign": {"agree": 3, "disagree": 0}, "on_each_pair's_order": {"agree": 2, "disagree": 0, "too_close_to_tell": 1}, "mean_difference": 0.0133, "mean_absolute_difference_as_percent_of_the_mean_size": 3.3, "mean_absolute_difference_in_changes_between_members_as_percent_of_their_mean_size": 31.8}, "ωB97M-V against RPA+rSE": {"on_each_member's_sign": {"agree": 3, "disagree": 0}, "on_each_pair's_order": {"agree": 2, "disagree": 0, "too_close_to_tell": 1}, "mean_difference": 0.0633, "mean_absolute_difference_as_percent_of_the_mean_size": 7.9, "mean_absolute_difference_in_changes_between_members_as_percent_of_their_mean_size": 45.5}}}]}